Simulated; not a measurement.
{"property": "nucleation of a metal on a surface: a small cluster, flat against heaped", "metal": "Au", "atoms": 2, "substrate": "bare InP(110)", "series": ["Au clusters on bare InP(110), by the number of atoms", "Clusters of 2 atoms on bare InP(110), by the metal", "Clusters of 2 Au atoms, by the substrate"], "slab": "The slab was cut from the bulk crystal, with 5 atomic layers and a bare, relaxed back. The lowest 2 are held. Its cell has 60 atoms.", "method": "Plane-wave PAW DFT, with a dipole correction, a 2×2 k-mesh shifted off Γ and 0.03 eV of Gaussian smearing, from which the energies are extrapolated to none. r²SCAN+rVV10 (cutoff 450 eV) chose the structures. PBEsol (420 eV) and rev-vdW-DF2 (420 eV) relaxed those again wherever they give a value, with no wider search. All are on r²SCAN+rVV10's lattice. HSE06+D3(BJ) (420 eV) gives single points on r²SCAN+rVV10's structures. In the DFT code each final energy had a search for lower electronic states with collinear spins, which doesn't try every magnetic order. There is no spin–orbit, zero-point or thermal term, and no vibrations were calculated. The free atom is in each method's lowest state, which needn't be the real atom's.", "search": "The learned potentials PET-MAD-S v1.6.0 and PET-OMat-S v1.0.0 (with D3) and a third one relaxed 350 random, grown and altered starts, and any that split or came within 4.3 Å of its periodic image was dropped. r²SCAN+rVV10 at 450 eV on a 1×1 k-mesh shifted off Γ began to relax 12 of their low structures, and went on with 3, of which 3 had the full settings. A potential also chose some of the relaxations' steps, but every structure here ends on DFT's own forces (at most 0.06 eV/Å, or 0.08 in the other relaxed methods).", "definitions": "A cluster is heaped if an atom sits on top of others, or stands over 1.2 Å above one and clearly further from the slab, so an upright one counts. Any other is called flat, and can be tilted, puckered or even three-dimensional. Either may be a saddle. One under which a bond of the slab has parted counts apart, as reacted. Reactions, alloying and defects weren't searched for. But for their difference, the energies are of the lower of flat and heaped, and a positive binding is a gain.", "known_errors": "This method missed our own marks against measurements. In r²SCAN+rVV10, dimers' binding on metals had a median error of 47% (0.09 eV; always guessing the measured median gives 34%), too strong in 6 of 14, with the right sign in 10 of 11 changes over 0.1 eV. Lone atoms' binding, nearly all on metals, had a median error of 26% (0.53 eV; always guessing the measured median gives 15%), too strong in 21 of 26, with the right sign in 48 of 62 changes over 0.1 eV. Whether the flat cluster of six is the lower gave the observed wetting in 50 of 59 pairs, and wrongly said 'wets' in 9 and 'does not wet' in 0, while guessing that metals alone are wetted gets 50. No nitride, silica or passivated face was among these. A search of twice the effort from another seed, on 25 random pairs of this sort, ended over 0.1 eV lower for 8 of 129 structures and as much higher for 1 (by at most 1.2 eV, or 11% of that one's binding against free atoms). It found 6 forms that the first hadn't, and missed 3. With a denser mesh (and a metal one layer thicker) or a wider sheet, the binding per atom of 12 clusters of four against free atoms moved by at most 0.09 eV (2%). Heaped less flat moved by at most 0.11 eV (10% of its mean size), but for one case whose new search missed the lowest heap, by 2.0 eV.", "doubts": ["Some of these results are doubtful; see the notes after them."], "energies_eV": {"heaped less flat, for the whole cluster (positive if flat is lower)": {"r²SCAN+rVV10": 1.69, "PBEsol": 1.63, "HSE06+D3(BJ)": 1.69}, "binding per atom, against lone adatoms": {"r²SCAN+rVV10": 0.55, "PBEsol": 0.58, "rev-vdW-DF2": 0.49, "HSE06+D3(BJ)": 0.6}, "binding of the last atom, against a lone adatom": {"r²SCAN+rVV10": 1.1, "PBEsol": 1.16, "rev-vdW-DF2": 0.97, "HSE06+D3(BJ)": 1.19}, "energy per atom over the bulk metal": {"r²SCAN+rVV10": 0.65, "PBEsol": 0.56, "rev-vdW-DF2": 0.52}, "binding per atom, against free atoms": {"r²SCAN+rVV10": 3.16, "PBEsol": 3.17, "rev-vdW-DF2": 2.85, "HSE06+D3(BJ)": 2.96}}, "agreement_on_the_sign": {"heaped less flat, for the whole cluster (positive if flat is lower)": "all 3 methods agree", "binding per atom, against lone adatoms": "all 4 methods agree"}, "changes_of_form": ["In rev-vdW-DF2 the heaped cluster became flat."], "structures_in_r²SCAN+rVV10": {"surface_cell_ang": [[12.49, 0.0], [0.0, 11.77]], "flat": {"shape": "a line", "raised_atoms": 0, "distances_between_neighbours_ang": [2.64], "each_atom's_nearest_in_the_slab_ang": ["P 2.35", "P 2.35"], "heights_over_the_clean_slab's_highest_atom_but_H_ang": [0.79, 0.79], "largest_move_of_a_slab_atom_but_H_ang": 0.66, "bader_charge_e": -0.45, "atoms'_Hirshfeld_moments_muB": [0.0, 0.0], "moment_of_the_cell_muB": 0.0, "highest_filled_and_lowest_empty_level_on_the_mesh_from_the_vacuum_eV": [-5.49, -3.77], "binding_within_the_cluster_lifted_off_and_frozen_eV": 2.33, "binding_of_that_frozen_cluster_to_the_slab_eV": 4.0, "distance_to_its_periodic_image_ang": 9.8, "atoms_from_its_middle_ang": ["Au 1.32 0.00 0.00", "Au -1.32 0.00 0.00"], "nearest_slab_atoms_ang": ["P 2.14 -2.01 -0.90", "P -2.13 -2.01 -0.90", "In 0.00 2.27 -0.92", "In -2.03 -0.62 -3.14", "In 2.05 -0.62 -3.14"]}, "heaped": {"shape": "a line", "raised_atoms": 1, "distances_between_neighbours_ang": [2.5], "each_atom's_nearest_in_the_slab_ang": ["In 4.29", "P 2.32"], "heights_over_the_clean_slab's_highest_atom_but_H_ang": [3.67, 1.78], "largest_move_of_a_slab_atom_but_H_ang": 0.19, "bader_charge_e": -0.36, "atoms'_Hirshfeld_moments_muB": [0.0, 0.0], "moment_of_the_cell_muB": 0.0, "highest_filled_and_lowest_empty_level_on_the_mesh_from_the_vacuum_eV": [-5.93, -4.16], "binding_within_the_cluster_lifted_off_and_frozen_eV": 2.47, "binding_of_that_frozen_cluster_to_the_slab_eV": 2.17, "distance_to_its_periodic_image_ang": 10.9, "atoms_from_its_middle_ang": ["Au 0.59 -0.57 0.94", "Au -0.59 0.57 -0.94"], "nearest_slab_atoms_ang": ["P -1.55 1.40 -2.89", "In 0.68 0.10 -3.30"]}}, "states_in_HSE06+D3(BJ)": {"flat": {"moment_of_the_cell_muB": 0.0, "highest_filled_and_lowest_empty_level_on_the_mesh_from_the_vacuum_eV": [-5.6, -3.56]}, "heaped": {"moment_of_the_cell_muB": 0.0, "highest_filled_and_lowest_empty_level_on_the_mesh_from_the_vacuum_eV": [-6.16, -3.96]}, "clean slab": {"band_edges_from_the_vacuum_on_a_2x2_mesh_through_Gamma_eV": [-5.6, -3.9]}, "D3's_part_of_heaped_less_flat_which_can_jump_with_coordination_eV": 0.43}, "lone_adatom": {"binding_against_the_free_atom_eV": {"r²SCAN+rVV10": 2.62, "PBEsol": 2.59, "rev-vdW-DF2": 2.37, "HSE06+D3(BJ)": 2.36}, "in_r²SCAN+rVV10": {"each_atom's_nearest_in_the_slab_ang": ["P 2.36"], "heights_over_the_clean_slab's_highest_atom_but_H_ang": [0.65], "largest_move_of_a_slab_atom_but_H_ang": 0.47, "bader_charge_e": -0.31, "atoms'_Hirshfeld_moments_muB": [0.3], "moment_of_the_cell_muB": 1.0, "highest_filled_and_lowest_empty_level_on_the_mesh_from_the_vacuum_eV": [-5.26, -4.65]}}, "free_atom's_unpaired_electrons": {"r²SCAN+rVV10": 1.0, "PBEsol": 1.0, "rev-vdW-DF2": 1.0, "HSE06+D3(BJ)": 1.0}, "bulk_metal_cohesive_energy_eV": {"r²SCAN+rVV10": 3.82, "PBEsol": 3.73, "rev-vdW-DF2": 3.37}, "clean_slab_in_r²SCAN+rVV10": {"band_edges_from_the_vacuum_on_a_2x2_mesh_through_Gamma_eV": [-5.41, -4.07]}, "notes_on_the_results": {"doubts": ["The program questioned the state or energy of the lone adatom in PBEsol (unconfirmed_state)."]}, "run_times": ["relaxations with a learned potential, and not DFT, 5 runs (61 to 62 atoms): 1 to 11 s each on one shared H100.", "search for a cluster's structures on the learned potential PET-MAD-S v1.6.0, 2 runs (61 to 62 atoms): 176 to 231 s each on 8 vCPUs (AMD EPYC, Intel Xeon).", "search for a cluster's structures on the learned potential PET-OMat-S v1.0.0, 2 runs (61 to 62 atoms): 136 to 247 s each on 8 vCPUs (AMD EPYC).", "r²SCAN+rVV10 points of a first look at a cluster, in the DFT code, 8 runs (61 to 62 atoms): 11 to 22 s each on one H100.", "r²SCAN+rVV10 points of a first look at a cluster (first steps chosen on PET-OMat-S v1.0.0, corrected to them), in the DFT code, 6 runs (61 to 62 atoms): 17 to 33 s each on one H100.", "r²SCAN+rVV10 points of a first look at a cluster (first steps chosen on PET-MAD-S v1.6.0, corrected to them), in the DFT code, 6 runs (61 to 62 atoms): 18 to 26 s each on one H100.", "r²SCAN+rVV10 points that relax a cluster, in the DFT code, 2 runs (61 to 62 atoms): 10 to 15 s each on one H100.", "r²SCAN+rVV10 points that relax a cluster (first steps chosen on PET-OMat-S v1.0.0, corrected to them), in the DFT code, 3 runs (61 to 62 atoms): 14 to 32 s each on one H100.", "r²SCAN+rVV10 points that relax a cluster, with the search for lower states, in the DFT code, 2 runs (62 atoms): 16 to 17 s each on one H100.", "r²SCAN+rVV10 points that relax a cluster, with the search for lower states (first steps chosen on PET-OMat-S v1.0.0, corrected to them), in the DFT code, 3 runs (61 to 62 atoms): 24 to 49 s each on one H100.", "PBEsol points that relax a cluster, with the search for lower states, in the DFT code (62 atoms): 12 s on one H100.", "rev-vdW-DF2 points that relax a cluster, with the search for lower states, in the DFT code (62 atoms): 46 s on one H100.", "HSE06+D3(BJ) single point of a cluster on its slab, with the search for lower states, in the DFT code, 3 runs (61 to 62 atoms): 32 to 49 s each on one H100.", "r²SCAN+rVV10 single points of a cluster lifted off its slab, with the search for lower states, in the DFT code, 2 runs (2 atoms): 9 to 10 s each on one H100.", "PBEsol points that relax a cluster, with the search for lower states (first steps chosen on PET-OMat-S v1.0.0, corrected to them), in the DFT code, 2 runs (61 to 62 atoms): 18 to 25 s each on one H100.", "rev-vdW-DF2 points that relax a cluster, with the search for lower states (first steps chosen on PET-OMat-S v1.0.0, corrected to them), in the DFT code, 2 runs (61 to 62 atoms): 27 to 41 s each on one H100.", "r²SCAN+rVV10 relaxation of a clean slab (60 atoms): 79 s on 16 vCPUs (AMD EPYC).", "test of whether clusters break a slab's bonds, on the learned potential PET-MAD-S v1.6.0 (64 atoms): 66 s on 4 vCPUs (Intel Xeon).", "test of whether clusters break a slab's bonds, on the learned potential PET-OMat-S v1.0.0 (64 atoms): 69 s on 4 vCPUs (Intel Xeon).", "drawing of a cluster's random starts, 14 runs (61 to 66 atoms): 3 to 4 s each on 4 vCPUs (AMD EPYC, Intel Xeon).", "PBEsol relaxation of a clean slab, 2 runs (60 atoms): 11 to 75 s each on 16 vCPUs (AMD EPYC).", "rev-vdW-DF2 relaxation of a clean slab, 2 runs (60 atoms): 16 to 112 s each on 16 vCPUs (AMD EPYC).", "r²SCAN+rVV10 single point of a clean slab, with the search for lower states, in the DFT code (60 atoms): 84 s on 16 vCPUs (AMD EPYC).", "r²SCAN+rVV10 states of a free atom in the DFT code (1 atoms): 21 s on 8 vCPUs (AMD EPYC).", "r²SCAN+rVV10 relaxation of a bulk metal in the DFT code (1 atoms): 8 s on 8 vCPUs (AMD EPYC).", "r²SCAN+rVV10 single point of a clean slab, for its band edges, in the DFT code (60 atoms): 10 s on one H200.", "PBEsol single point of a clean slab, with the search for lower states, in the DFT code (60 atoms): 40 s on 16 vCPUs (AMD EPYC).", "PBEsol states of a free atom in the DFT code (1 atoms): 10 s on 8 vCPUs (AMD EPYC).", "PBEsol relaxation of a bulk metal in the DFT code (1 atoms): 7 s on 8 vCPUs (AMD EPYC).", "rev-vdW-DF2 single point of a clean slab, with the search for lower states, in the DFT code (60 atoms): 50 s on 16 vCPUs (AMD EPYC).", "rev-vdW-DF2 states of a free atom in the DFT code (1 atoms): 17 s on 8 vCPUs (AMD EPYC).", "rev-vdW-DF2 relaxation of a bulk metal in the DFT code (1 atoms): 7 s on 8 vCPUs (AMD EPYC).", "HSE06+D3(BJ) single point of a clean slab, with the search for lower states, in the DFT code (60 atoms): 35 s on one H200.", "HSE06+D3(BJ) states of a free atom in the DFT code (1 atoms): 19 s on 8 vCPUs (AMD EPYC).", "HSE06+D3(BJ) single point of a clean slab, for its band edges, in the DFT code (60 atoms): 12 s on one H200."]}